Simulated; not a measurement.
{"reaction": "ZrHF3 + SiH4 → ZrH2F2 + SiH3F", "what": "Exchange of ligands in the gas: F on Zr changes places with H on the Si of SiH4.", "about": "One reaction of two uncharged molecules in the gas. The first is a precursor for atomic layer or chemical vapour deposition, a fragment of one or the product of its earlier exchanges, and the other a co-reactant, etchant, by-product or radical that it may meet. Such reactions run where doses overlap, and are only analogues of those on a surface. The reaction was listed by rule, so the same pair may react faster in another way, and its molecules may never have been made. Each is taken as a monomer, though some, such as BH3 and many of Al's, dimerise. Formulas show which atoms are joined, and no multiple bonds.", "method": {"program": "PySCF 2.15.1, in Gaussian basis sets with density fitting. Elements beyond Kr have scalar-relativistic core potentials, and lighter ones no relativity.", "search": "The learned potential OrbMol-v2 searched each molecule's shapes, conformers and spins. It sought the path from random guesses with the bonds half made, and by drawing the free molecules together, and followed each saddle down on both sides. Isomers of one complex are taken to interconvert freely.", "structures": "The lowest few forms of each molecule and the lowest path's saddles were relaxed in ωB97X-D3(BJ), in def2-TZVP with def2-SVP on C and H. So were that path's intermediates, and the reactants' complex and the deepest one where the potential binds them by over 34 kJ/mol, in one whole spin. That functional also gave the harmonic vibrations (by finite differences), the dipoles, the Mayer bond orders and the Hirshfeld charges, whose free atoms are spherical, spin-restricted Hartree–Fock ones.", "energies": "Single points on those structures in def2-TZVPD, with no counterpoise correction. ωB97M-V is the main method, and each molecule has the spin that is lowest in it. Open shells are unrestricted, and so is a singlet saddle, pair's complex or molecule with a partly filled d shell, where ωB97X-D3(BJ) finds that lower. Those states were tested for stability only in that functional, from which the others start. The d⁰ molecules of Cr, Ru and Os were tested too, unless a doubt says otherwise, but are taken as open shells only where all four functionals prefer that by 8 kJ/mol or more, since exact exchange favours it. Other singlet molecules are restricted and untested. r²SCAN has no exact exchange, and usually puts barriers too low. Spin–orbit coupling is left out, but for the levels of free O, OH and halogen atoms, which are from separate first-order PBE0 runs in our DFT code.", "CCSD(T)": "On restricted Hartree–Fock orbitals with a frozen core, in def2-TZVPP, plus MP2's change on going to def2-QZVPP. It isn't extrapolated to a complete basis. Transition metals' outer s and p shells, and the d shells of Ga to Br and In to I, are correlated in these valence bases with no counterpoise correction, which overbinds their saddles and complexes (by up to 26 kJ/mol, or 39%, in a few tests in MP2).", "thermal_terms": "Ideal gases at 1 bar, of rigid rotors with unscaled harmonic vibrations, each in one conformer. The entropy of modes under about 100 cm⁻¹ is damped by Grimme's formula. All the methods share these terms.", "rates": "Transition-state theory from the free reactants over each saddle, with Eckart's tunnelling. That is in series with their meeting, as hard spheres 5 Å across, and with the products' parting, by detailed balance with such a meeting (or for a single product, with its falling apart at kT/h). They're forward rates, in the limit of high pressure, with any complex in a steady state. An error of 10 kJ/mol changes one eightfold at 300 °C. The shared entropies' error can be tenfold too, and isn't in the spread."}, "known_errors": ["Against measurements on small molecules, ωB97M-V missed three of our five marks. Its reaction enthalpies are off by 7 kJ/mol on average (8%) in 27 cases with no transition metal, which passed, and by 20 (24%) in 14 with one, which missed. Its 16 rates of abstraction are off threefold on average, which passed. Its 12 other rates are off twentyfold, and their changes between like cases by 106%, which missed. The worst are its only two of transition metals: Ti(NMe2)4 with NH3 is ten million times too slow, for no known reason, and Fe(CO)4 with H2, which changes spin, 20,000 times too fast. Its 20 activation energies are off by 7 kJ/mol (42%), which missed. In that order CCSD(T), which lacks that Ti case, is off by 6%, 16%, elevenfold, eightfold and 21%. Four more cases have no calculated rate. Nearly all the rates are of silanes and germanes, and none is of Mo, W, Ru, Rh or Ir, nor of an exchange between centres, a silylation, an addition to an oxo or a transfer of O.", "In 47 random cases with a rate, most of them small, a separate search from other random starts gave one over ten times higher in 1 (2%), by 300,000 times, and over ten times lower in 2.", "DFT refines only the potential's lowest saddle for a stage, unless that fails. "], "molecules": {"ZrHF3": {"spin": "singlet", "reacting_bonds": ["Zr–F 1.90 Å, order 0.94"], "charges_e": ["Zr +0.95"], "dipole_D": 0.03, "symmetry_number": 3}, "SiH4": {"spin": "singlet", "reacting_bonds": ["Si–H 1.48 Å, order 0.96"], "charges_e": ["Si +0.29"], "dipole_D": 0.0, "symmetry_number": 12}, "ZrH2F2": {"spin": "singlet", "reacting_bonds": ["Zr–H 1.85 Å, order 0.96"], "charges_e": ["Zr +0.87"], "dipole_D": 0.33, "symmetry_number": 2}, "SiH3F": {"spin": "singlet", "reacting_bonds": ["Si–F 1.61 Å, order 1.06"], "charges_e": ["Si +0.43"], "dipole_D": 1.32, "symmetry_number": 3}}, "reaction_enthalpy_at_298_K_kJ_mol": {"ωB97M-V": 106.7, "PW6B95-D3(BJ)": 109.3, "PBE0-D3(BJ)": 112.4, "r²SCAN-D4": 115.9, "CCSD(T)": 108.9, "range": "9.2 kJ/mol, 8% of their mean size", "signs": "agree"}, "of_which_zero_point_kJ_mol": -0.5, "reaction_entropy_at_298_K_J_mol_K": 14.6, "ωB97M-V_reaction_free_energy_at_1_bar_kJ_mol": {"100 °C": 101.2, "200 °C": 99.7, "300 °C": 98.2, "400 °C": 96.7}, "paths": [{"whole_spin": "singlet", "tries": 192, "path": "The lowest found. A lower one may exist.", "stages": [{"saddle_between": "the reactants' complex and the products' complex, by descents in DFT", "imaginary_mode_cm-1": "236i", "enthalpy_over_the_free_reactants_at_298_K_kJ_mol": {"ωB97M-V": 94.5, "PW6B95-D3(BJ)": 86.4, "PBE0-D3(BJ)": 90.6, "r²SCAN-D4": 89.2, "CCSD(T)": 94.5, "range": "8.1 kJ/mol, 9% of their mean size", "signs": "agree"}, "of_which_zero_point_kJ_mol": 10.1, "entropy_at_298_K_J_mol_K": -144.6, "parting": ["Zr–F 2.19 Å, order 0.34", "Si–H 1.68 Å, order 0.53"], "forming": ["Zr–H 1.99 Å, order 0.41", "Si–F 1.80 Å, order 0.66"], "other_bonds_between_the_two": ["Zr–Si 2.77 Å, order 0.32", "Zr–H 2.36 Å, order 0.15"], "charge_on_the_first_reactants_atoms_e": -0.07, "structure_Å": "Zr 0.00 0.00 0.00; F -0.84 0.48 1.63; F 1.86 -0.09 0.34; F 0.22 0.30 -2.16; H -0.64 -1.70 -0.24; Si -1.42 1.05 -2.13; H -2.03 0.02 -1.19; H -1.61 0.53 -3.51; H -0.67 1.70 -0.78; H -2.17 2.34 -2.16"}], "lowest_complexes_found": [{"what": "the products' complex", "enthalpy_over_the_free_reactants_at_298_K_kJ_mol": {"ωB97M-V": 66.3, "PW6B95-D3(BJ)": 69.8, "PBE0-D3(BJ)": 74.3, "r²SCAN-D4": 74.0, "range": "8.0 kJ/mol, 11% of their mean size", "signs": "agree"}, "entropy_at_298_K_J_mol_K": -118.3, "parting": ["Zr–F 2.35 Å, order 0.19", "Si–H 2.67 Å, order 0.05"], "forming": ["Zr–H 1.87 Å, order 0.90", "Si–F 1.66 Å, order 0.85"], "charge_on_the_first_reactants_atoms_e": -0.09}]}], "rates": {"°C": [100, 200, 300, 400], "log10_rate_constant_cm3_per_molecule_and_s": {"ωB97M-V": [-27.2, -24.3, -22.3, -21.0], "PW6B95-D3(BJ)": [-26.1, -23.4, -21.6, -20.3], "PBE0-D3(BJ)": [-26.7, -23.9, -22.0, -20.7], "r²SCAN-D4": [-26.5, -23.7, -21.9, -20.5], "CCSD(T)": [-27.2, -24.3, -22.3, -21.0], "range": [1.1, 0.9, 0.7, 0.7]}, "ωB97M-V_log10_chance_per_collision": [-17.9, -15.0, -13.1, -11.7], "ωB97M-V_limited_at_300_°C_by": "a saddle", "ωB97M-V_tunnelling_factor_at_the_highest_saddle": [1.0, 1.0, 1.0, 1.0]}, "run_times": ["search over shapes, conformers and spins, with the learned potential OrbMol-v2, 4 runs (5 atoms): 13 to 17 s each on 4 vCPUs (AMD EPYC, Intel Xeon).", "ωB97X-D3(BJ) relaxations and vibrations, and single points in four functionals, in PySCF, 4 runs (5 atoms): 24 to 95 s each on 4 vCPUs (AMD EPYC, Intel Xeon).", "search for a reaction's path, with the learned potential OrbMol-v2, 2 runs (10 atoms): 184 to 291 s each on 16 vCPUs (AMD EPYC).", "ωB97X-D3(BJ) saddle search and vibrations, and single points in four functionals, in PySCF (10 atoms): 1,155 s on 8 vCPUs (AMD EPYC).", "ωB97X-D3(BJ) relaxation of a complex, its vibrations, and single points in four functionals, in PySCF (10 atoms): 361 s on 8 vCPUs (AMD EPYC).", "CCSD(T) in a triple-zeta basis, and MP2 in that and a quadruple-zeta one, in PySCF (10 atoms): 1,250 s on 16 vCPUs (Intel Xeon).", "CCSD(T) in a triple-zeta basis, and MP2 in that and a quadruple-zeta one, in PySCF (5 atoms): 114 s on 8 vCPUs (AMD EPYC).", "CCSD(T) in a triple-zeta basis, and MP2 in that and a quadruple-zeta one, in PySCF, 3 runs (5 atoms): 18 to 118 s each on 4 vCPUs (AMD EPYC)."]}